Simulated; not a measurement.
{"material": "Fd-3m ZnGa₂O₄(110) on Pnma GdScO₃(001)", "family": "junctions of semiconductors and insulators", "design": {"substrate": "GdScO3", "film": "ZnGa2O4", "fit": 1}, "method": "One abrupt interface between two stoichiometric slabs in vacuum, at 0 K, with the film strained to the substrate. Indices are on the axes of each space group's standard setting. Each crystal was relaxed beforehand in r²SCAN+rVV10 in VASP. The learned potential PET-MAD ranked its faces and endings, and with D3 chose the arrangement, and but for magnetic metals and some other magnets set the film's thinning and inner displacements and each slab's far face, which DFT holds as they are. r²SCAN+rVV10 in our DFT code (PAW, 480 eV, dipole correction) relaxed up to 6 Å on each side of the interface, and the same atoms of each slab alone, for up to three pairs of endings. The values are those of the pair with the highest work of separation less the cost of its two cuts, which is the potential's less what the bare slabs gain in DFT. That pair's bare substrate is then looked up in a table, made once beforehand, of the slabs that this library's calculations relaxed for the same cut of that face. The lowest in the same cell and on the same k-mesh is taken, unless one on another mesh, or in a smaller cell that tiles this one, is clearly lower. Any with more paired anions is passed over. The table's slab is run as it stands, in this cell and on this k-mesh, and here it's 0.08 J/m² lower than the search's own. So the work of separation, the substrate's bare levels and the dipole are that slab's. The bare film is the search's own, and may not be its lowest. The field that carries the joined cell's band edges to the interface is still fitted with the search's own slab. Band edges are those of the unstrained bulk crystals in HSE06, plus any spin–orbit shift, lined up by the atoms' potentials in each slab's middle, and followed to the interface along any field there. The spin–orbit shifts of GdScO₃ and ZnGa₂O₄ are from r²SCAN in VASP. For ZnGa₂O₄, VASP's first run ended with a residual of over 0.02 in its density, so the shifts are a second's, which left the kinetic energy's density unmixed.", "check_against_measurements": {"summary": "The valence offsets were compared with published measurements on 103 pairs, whatever face was measured, and the conduction offsets on 40, many of them derived from measured gaps. They were 0.91 and 0.93 eV off (root mean square). Half of the valence offsets were within 0.38 eV, but 19 missed by over 1 eV, and the worst by 3.9 eV. Sorted afterwards, those with a face that is said to be made neutral by a partly filled plane, or with a warning of a field, did no better than predicting no change, and those with a gap of over 6 eV were about 1.2 eV off. The work and the dipole are unchecked. About a fifth of the library was added after this comparison: most of its magnets, ordered alloys and semimetals, every crystal of over 24 atoms, and those with Pr, Nd or a noble gas.", "properties": {"valence offset": {"bar": "missed, with a mean error in a change of 0.92 eV, against a bar of 0.35 and 1.76 for predicting no change", "least_change_taken_as_resolved": "0.95 eV"}, "conduction offset": {"bar": "missed, with a mean error in a change of 0.70 eV, against a bar of 0.35 and 1.42 for predicting no change", "least_change_taken_as_resolved": "0.95 eV"}}}, "known_limit": "Where our DFT code holds a lanthanide's 4f shell in the core, it uses pslibrary's PAW files with an added f projector. That projector was set by agreement with VASP, so a repeat in VASP isn't wholly independent. Our DFT code often warns that a k-mesh, which is shifted off Γ, lacks the crystal's symmetry. For 107 bulk crystals with that warning, the HSE06 gaps were within 0.1 eV of VASP's. Its effect on the slabs is untested.", "warnings": ["The 4f electrons of Gd are held in the core, as for a trivalent atom, by pslibrary's PAW files with an added f projector that was set by agreement with VASP.", "Nothing tests how far the two crystals would react in time, or whether this interface could be grown. Other faces, endings or oxygen contents can give very different values."], "caution": "Some of these results are doubtful; see the notes after them.", "substrate": {"formula": "GdScO3", "space_group": "Pnma", "lattice_lengths_A": [5.74, 7.91, 5.451], "face": "(001)", "cells_in_the_ending": 1, "outer_planes_before_relaxing": "O₂, O at 0.4 Å, Gd₂Sc₂ at 1.0 Å, O at 1.7 Å", "on_the_relaxed_bare_face": "each element's outermost atom lies at a depth of 0.0 Å for O, 0.5 Å for Gd and 0.8 Å for Sc", "hse06_gap_eV": 6.28, "r2scan_rvv10_gap_without_spin_orbit_coupling_eV": 5.03, "spin_orbit_coupling_included": true, "bare_ionisation_energy_eV": 6.42, "bare_electron_affinity_eV": 0.15}, "film": {"formula": "ZnGa2O4", "space_group": "Fd-3m", "lattice_lengths_A": [8.322, 8.322, 8.322], "face": "(110)", "cells_in_the_ending": 1, "outer_planes_before_relaxing": "GaO₂, Zn₂Ga₂O₄ at 1.6 Å, Ga₂O₄ at 3.1 Å (the cut goes through a plane of Ga₂O₄, and leaves it partly filled, with GaO₂)", "on_the_relaxed_bare_face": "each element's outermost atom lies at a depth of 0.0 Å for O, 0.5 Å for Ga and 1.5 Å for Zn", "note": "The lattice lengths are the unstrained crystal's, and the bare levels the strained film's.", "hse06_gap_eV": 4.41, "r2scan_rvv10_gap_without_spin_orbit_coupling_eV": 3.2, "spin_orbit_coupling_included": true, "bare_ionisation_energy_eV": 8.63, "bare_electron_affinity_eV": 4.22}, "fit": "1 cell of ZnGa₂O₄(110) on 1 of GdScO₃(001), with [1-10] along [100], in 45.4 Å² and 168 atoms; the film is strained by −2.5% and −5.0% in the plane and +3.5% along its normal", "values": {"valence_offset_eV": -0.72, "conduction_offset_eV": -2.58, "work_of_separation_J_per_m2": 2.52, "shortest_distance_across_A": 1.82, "interface_dipole_eV": 1.49, "alignment": "staggered (type II), with the lower conduction edge in ZnGa₂O₄ and the higher valence edge in GdScO₃"}, "standard_errors": {}, "definitions": {"valence_offset_eV": "The film's valence edge less the substrate's.", "conduction_offset_eV": "The film's conduction edge less the substrate's.", "work_of_separation_J_per_m2": "The energy to part the interface into two relaxed slabs, with the film still strained.", "shortest_distance_across_A": "The shortest distance between an atom of the substrate and one of the film.", "interface_dipole_eV": "How far joining raises the film's levels against the substrate's, from where a common vacuum level puts them."}, "search": ["the learned potential PET-MAD, with D3's dispersion, relaxed 32 placings, and has a work of separation of 2.65 J/m² for this one, against its own bare slabs", "GdScO₃ ends, before relaxing and in one cell of its face, in O₂, O at 0.4 Å, Gd₂Sc₂ at 1.0 Å, O at 1.7 Å", "ZnGa₂O₄ ends, before relaxing and in one cell of its face, in GaO₂, Zn₂Ga₂O₄ at 1.6 Å, Ga₂O₄ at 3.1 Å (the cut goes through a plane of Ga₂O₄, and leaves it partly filled, with GaO₂)", "the potential has no spin, and was given Y in place of Gd"], "other_endings": [], "bonding": "shortest distance across 1.82 Å (Ga–O, the film's atom first); contacts within 1.17 times their covalent radii and 0.7 Å of both atoms' shortest: Ga–O 6.6 per nm² at 1.82–2.15 Å, Zn–O 2.2 per nm² at 1.96 Å, O–Sc 4.4 per nm² at 2.02–2.06 Å, O–Gd 8.8 per nm² at 2.41–2.71 Å", "structure": {"cell_A": [[5.74, 0.0, 0.0], [0.0, 7.91, 0.0], [0.0, 0.0, 53.76]], "symbols": "O O O Gd Sc Sc Gd O O O O O O Gd Sc Sc Gd O O O O O O Gd Sc Sc Gd O O O O O O Gd Sc Sc Gd O O O O O O Gd Sc Sc Gd O O O O O O Gd Sc Sc Gd O O O O O O Gd Sc Sc Gd O O O O Ga O Zn Zn Ga Ga O O O O O O Ga Ga O O Zn Zn Ga Ga O O O O O O Ga Ga O O Zn Zn Ga Ga O O O O O O Ga Ga O O Zn Zn Ga Ga O O O O O O Ga Ga O O Zn Zn Ga Ga O O O O O O Ga Ga O O Zn Zn Ga Ga O O O O O O Ga Ga O O Zn Zn Ga Ga O O O O O Ga O", "substrate_atoms": 70, "positions_from_the_learned_potential_A": [[2.09, 3.77, 6.84], [2.09, 0.19, 6.84], [0.33, 5.93, 7.1], [3.09, 1.98, 7.57], [0.23, 7.87, 7.62], [0.22, 4.0, 7.61], [2.61, 5.93, 7.62], [5.37, 1.98, 7.89], [4.08, 4.5, 8.68], [4.08, 7.36, 8.68], [1.09, 4.39, 9.37], [1.09, 7.46, 9.37], [2.53, 1.98, 9.64], [5.37, 5.93, 10.15], [2.91, 7.89, 10.31], [2.91, 3.97, 10.31], [0.37, 1.98, 10.43], [3.21, 5.93, 11.02], [4.62, 3.38, 11.35], [4.62, 0.58, 11.36], [1.76, 3.44, 11.97], [1.76, 0.51, 11.97], [0.3, 5.93, 12.33], [3.23, 1.98, 12.91], [0.0, 0.0, 13.01], [0.0, 3.95, 13.01], [2.51, 5.93, 13.11], [5.44, 1.98, 13.69], [3.98, 4.47, 14.05], [3.98, 7.4, 14.05], [1.11, 4.47, 14.7], [1.11, 7.4, 14.7], [2.57, 1.98, 15.06], [5.38, 5.93, 15.64], [2.87, 0.0, 15.74], [2.87, 3.95, 15.74], [0.36, 1.98, 15.84], [3.17, 5.93, 16.42], [4.63, 3.44, 16.78], [4.63, 0.51, 16.78], [1.76, 3.44, 17.42], [1.76, 0.51, 17.42], [0.3, 5.93, 17.78], [3.23, 1.98, 18.36], [0.0, 0.0, 18.46], [0.0, 3.95, 18.46], [2.51, 5.93, 18.56], [5.44, 1.98, 19.14], [3.98, 4.47, 19.5], [3.98, 7.4, 19.5], [1.12, 4.51, 20.12], [1.14, 7.33, 20.1], [2.55, 1.99, 20.45], [5.34, 5.93, 20.97], [2.84, 7.88, 21.19], [2.85, 4.01, 21.21], [0.41, 1.99, 21.29], [3.27, 5.95, 22.03], [4.61, 3.44, 22.15], [4.64, 0.51, 22.06], [1.76, 3.38, 22.8], [1.76, 0.58, 22.78], [0.43, 5.91, 23.11], [3.34, 1.99, 23.7], [5.68, 7.77, 23.67], [0.02, 4.03, 23.73], [2.62, 6.08, 24.37], [5.57, 1.97, 24.16], [3.98, 4.18, 25.06], [3.92, 7.81, 24.78], [0.88, 0.29, 46.92], [0.88, 1.95, 46.43], [0.88, 3.82, 46.44], [0.88, 7.04, 45.42], [3.75, 1.1, 44.82], [5.29, 4.11, 45.01], [2.21, 4.11, 45.01], [2.23, 2.14, 45.05], [2.4, 5.92, 45.04], [5.27, 2.14, 45.06], [5.1, 5.92, 45.04], [0.88, 3.9, 43.63], [3.75, 4.02, 43.82], [3.75, 6.0, 43.68], [0.88, 2.0, 43.49], [0.88, 0.11, 43.43], [3.75, 7.88, 43.36], [3.75, 3.1, 42.06], [0.88, 4.97, 41.99], [2.3, 7.91, 42.04], [5.2, 7.91, 42.04], [5.02, 5.99, 42.05], [5.31, 1.96, 42.03], [2.48, 5.99, 42.05], [2.19, 1.96, 42.03], [3.75, 7.88, 40.69], [0.88, 0.08, 40.69], [0.88, 2.0, 40.52], [3.75, 5.96, 40.52], [3.75, 4.03, 40.36], [0.88, 3.92, 40.36], [0.88, 7.01, 39.0], [3.75, 0.95, 39.0], [5.19, 3.98, 39.0], [2.31, 3.98, 39.0], [2.17, 2.05, 39.0], [2.46, 5.91, 39.0], [5.33, 2.05, 39.0], [5.04, 5.91, 39.0], [0.88, 3.93, 37.64], [3.75, 4.03, 37.64], [3.75, 5.96, 37.48], [0.88, 2.0, 37.47], [0.88, 0.08, 37.31], [3.75, 7.88, 37.31], [3.75, 3.05, 35.95], [0.88, 4.91, 35.95], [2.32, 0.02, 35.95], [5.18, 0.02, 35.95], [5.04, 6.0, 35.95], [5.33, 1.96, 35.95], [2.46, 6.0, 35.95], [2.17, 1.96, 35.95], [3.75, 7.88, 34.59], [0.88, 0.08, 34.59], [0.88, 2.0, 34.43], [3.75, 5.96, 34.43], [3.75, 4.03, 34.27], [0.88, 3.92, 34.26], [0.88, 7.01, 32.91], [3.75, 0.95, 32.9], [5.19, 3.98, 32.91], [2.31, 3.98, 32.91], [2.17, 2.05, 32.91], [2.46, 5.91, 32.91], [5.33, 2.05, 32.91], [5.04, 5.91, 32.9], [0.88, 3.93, 31.55], [3.75, 4.03, 31.55], [3.75, 5.96, 31.38], [0.88, 2.0, 31.38], [0.88, 0.08, 31.22], [3.75, 7.88, 31.22], [3.71, 3.12, 29.83], [0.91, 4.89, 29.83], [2.34, 0.04, 29.86], [5.18, 7.91, 29.88], [5.05, 5.98, 29.88], [5.26, 1.97, 29.94], [2.49, 6.0, 29.81], [2.15, 1.99, 29.87], [3.76, 0.0, 28.48], [0.91, 0.18, 28.54], [0.73, 2.09, 28.51], [3.79, 5.93, 28.3], [3.84, 3.93, 28.05], [1.04, 3.87, 28.1], [1.01, 6.83, 27.1], [3.89, 0.6, 26.62], [5.28, 4.13, 26.69], [2.5, 3.95, 26.67], [2.56, 2.07, 26.11], [2.59, 5.87, 26.79], [5.4, 2.02, 26.91], [5.15, 5.94, 27.02], [1.04, 4.19, 25.46], [0.87, 1.58, 25.6], [1.13, 7.68, 25.34]], "relaxed_positions_A": [[2.09, 3.77, 6.84], [2.09, 0.19, 6.84], [0.33, 5.93, 7.1], [3.09, 1.98, 7.57], [0.23, 7.87, 7.62], [0.22, 4.0, 7.61], [2.61, 5.93, 7.62], [5.37, 1.98, 7.89], [4.08, 4.5, 8.68], [4.08, 7.36, 8.68], [1.09, 4.39, 9.37], [1.09, 7.46, 9.37], [2.53, 1.98, 9.64], [5.37, 5.93, 10.15], [2.91, 7.89, 10.31], [2.91, 3.97, 10.31], [0.37, 1.98, 10.43], [3.21, 5.93, 11.02], [4.62, 3.38, 11.35], [4.62, 0.58, 11.36], [1.76, 3.44, 11.97], [1.76, 0.51, 11.97], [0.3, 5.93, 12.33], [3.23, 1.98, 12.91], [0.0, 0.0, 13.01], [0.0, 3.95, 13.01], [2.51, 5.93, 13.11], [5.44, 1.98, 13.69], [3.98, 4.47, 14.05], [3.98, 7.4, 14.05], [1.11, 4.47, 14.7], [1.11, 7.4, 14.7], [2.57, 1.98, 15.06], [5.38, 5.93, 15.64], [2.87, 0.0, 15.74], [2.87, 3.95, 15.74], [0.36, 1.98, 15.84], [3.17, 5.93, 16.42], [4.63, 3.44, 16.78], [4.63, 0.51, 16.78], [1.76, 3.44, 17.42], [1.76, 0.51, 17.42], [0.3, 5.93, 17.78], [3.23, 1.98, 18.36], [0.0, 0.0, 18.46], [0.0, 3.95, 18.46], [2.51, 5.93, 18.56], [5.44, 1.98, 19.14], [3.98, 4.47, 19.5], [3.98, 7.4, 19.5], [1.12, 4.48, 20.14], [1.13, 7.37, 20.11], [2.59, 1.99, 20.51], [5.34, 5.94, 21.0], [2.84, 7.88, 21.2], [2.84, 4.01, 21.22], [0.4, 1.99, 21.3], [3.23, 5.95, 22.03], [4.6, 3.46, 22.21], [4.63, 0.49, 22.1], [1.75, 3.42, 22.83], [1.75, 0.55, 22.81], [0.41, 5.91, 23.17], [3.33, 2.0, 23.75], [5.68, 7.78, 23.71], [0.02, 4.03, 23.77], [2.6, 6.07, 24.35], [5.61, 1.97, 24.18], [3.98, 4.15, 25.14], [3.92, 7.82, 24.84], [0.89, 0.28, 46.98], [0.89, 1.95, 46.48], [0.89, 3.82, 46.49], [0.89, 7.03, 45.48], [3.76, 1.09, 44.88], [5.3, 4.11, 45.07], [2.22, 4.11, 45.06], [2.24, 2.14, 45.11], [2.42, 5.91, 45.09], [5.28, 2.14, 45.11], [5.11, 5.91, 45.09], [0.89, 3.89, 43.68], [3.76, 4.02, 43.88], [3.76, 5.99, 43.73], [0.89, 1.99, 43.54], [0.89, 0.1, 43.48], [3.76, 7.88, 43.41], [3.76, 3.09, 42.11], [0.89, 4.97, 42.05], [2.31, 7.9, 42.09], [5.21, 7.9, 42.09], [5.03, 5.99, 42.1], [5.32, 1.95, 42.08], [2.49, 5.99, 42.1], [2.2, 1.95, 42.08], [3.76, 7.87, 40.74], [0.89, 0.07, 40.74], [0.89, 2.0, 40.58], [3.76, 5.95, 40.57], [3.76, 4.03, 40.41], [0.89, 3.92, 40.41], [0.89, 7.0, 39.05], [3.76, 0.95, 39.05], [5.2, 3.97, 39.05], [2.32, 3.97, 39.05], [2.18, 2.04, 39.05], [2.47, 5.91, 39.05], [5.34, 2.04, 39.05], [5.05, 5.91, 39.05], [0.89, 3.92, 37.69], [3.76, 4.03, 37.69], [3.76, 5.95, 37.53], [0.89, 2.0, 37.53], [0.89, 0.07, 37.37], [3.76, 7.87, 37.36], [3.76, 3.05, 36.01], [0.89, 4.9, 36.0], [2.33, 0.02, 36.01], [5.19, 0.02, 36.01], [5.05, 6.0, 36.01], [5.34, 1.95, 36.01], [2.47, 6.0, 36.01], [2.18, 1.95, 36.0], [3.76, 7.87, 34.65], [0.89, 0.07, 34.65], [0.89, 2.0, 34.48], [3.76, 5.95, 34.48], [3.76, 4.03, 34.32], [0.89, 3.92, 34.32], [0.89, 7.0, 32.96], [3.76, 0.95, 32.96], [5.2, 3.97, 32.96], [2.32, 3.97, 32.96], [2.18, 2.04, 32.96], [2.47, 5.91, 32.96], [5.34, 2.04, 32.96], [5.05, 5.91, 32.96], [0.89, 3.92, 31.6], [3.76, 4.03, 31.6], [3.76, 5.95, 31.44], [0.89, 2.0, 31.43], [0.89, 0.07, 31.27], [3.76, 7.87, 31.27], [3.72, 3.11, 29.87], [0.92, 4.88, 29.87], [2.35, 0.04, 29.91], [5.19, 7.9, 29.93], [5.06, 5.97, 29.94], [5.28, 1.96, 30.0], [2.49, 5.99, 29.88], [2.16, 1.98, 29.93], [3.77, -0.01, 28.54], [0.92, 0.17, 28.6], [0.74, 2.08, 28.56], [3.8, 5.92, 28.35], [3.85, 3.93, 28.11], [1.05, 3.85, 28.16], [1.02, 6.84, 27.13], [3.87, 0.59, 26.68], [5.29, 4.11, 26.73], [2.51, 3.95, 26.71], [2.55, 2.06, 26.2], [2.6, 5.86, 26.85], [5.39, 2.01, 26.97], [5.17, 5.92, 27.09], [1.05, 4.18, 25.51], [0.87, 1.58, 25.66], [1.13, 7.68, 25.38]], "largest_force_eV_per_A": 0.024}, "notes_on_the_results": {"warnings": ["ZnGa₂O₄'s bare levels, and so the dipole, are those of its partly filled plane, and may be far from a real surface's. So may the line-up, where the crystals hardly bond.", "The method joins the film to the table's slab again only where under 0.5 J/m² of work is left, so this joined cell is the search's own, and may not be the lowest. A lower one would have a higher work, and could have another line-up and dipole.", "The comparison with measurements had each search's own bare slabs and joined cell, so it doesn't test a work that is found this way."]}, "run_times": ["structure search with the learned potential PET-MAD and D3 (168 atoms): 390 s on 16 vCPUs (AMD EPYC).", "r²SCAN+rVV10 potentials and edges of a bulk crystal in our DFT code (20 atoms): 10 s on 16 vCPUs (AMD EPYC).", "HSE06 band edges of a bulk crystal in our DFT code (20 atoms): 62 s on 60 vCPUs (AMD EPYC).", "r²SCAN+rVV10 potentials and edges of a bulk crystal in our DFT code (14 atoms): 4 s on 16 vCPUs (AMD EPYC).", "HSE06 band edges of a bulk crystal in our DFT code (14 atoms): 18 s on 16 vCPUs (Intel Xeon).", "r²SCAN+rVV10 relaxation of a slab in our DFT code, 3 runs (70 to 168 atoms): 183 to 3,962 s each on 16 vCPUs (AMD EPYC, Intel Xeon).", "r²SCAN+rVV10 single point of a slab in our DFT code, 2 runs (70 to 168 atoms): 140 to 1,657 s each on 16 vCPUs (AMD EPYC, Intel Xeon).", "r²SCAN+rVV10 relaxation of a slab in our DFT code (98 atoms): 164 s on 16 vCPUs (Intel Xeon).", "r²SCAN+rVV10 single point of a slab in our DFT code (98 atoms): 149 s on 16 vCPUs (Intel Xeon).", "r²SCAN+rVV10 single point of the table's slab in our DFT code (70 atoms): 303 s on 16 vCPUs (AMD EPYC).", "HSE06 band edges of GdScO₃, at listed points and over the zone, in our DFT code (20 atoms): 14 s on 16 vCPUs (AMD EPYC).", "HSE06 band edges of ZnGa₂O₄, at listed points and over the zone, in our DFT code (14 atoms): 19 s on 16 vCPUs (AMD EPYC)."]}